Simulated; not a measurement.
{"formula": "MgTi2Al2", "space_group": "P4/mbm", "property": "Bader charges", "method": {"name": "r²SCAN, with Bader's analysis of the density", "program": "our DFT code", "known_error": "In our tests on over 100 crystals, our DFT code's and VASP's mean charges of an element differed by 0.01 e in the median, and by about 0.3 e at most, in perchlorates, where our DFT code's match a calculation with all the electrons."}, "notes": ["A Bader charge is not an oxidation state: in a salt it's usually smaller, and in an alloy it also counts how the atoms share the space.", "Our own script averages the atoms' charges, and gives any maximum of the density on a bond between two like atoms of a non-metal or metalloid to those atoms.", "Electrons between the atoms, as in an electride, count as an atom's unless the density has a maximum there."], "caution": "Some of these results are doubtful; see the notes after them.", "structure": {"cell": {"a": 7.429, "c": 3.195}, "sites": [["Mg", "2a", 0, 0, 0], ["Ti", "4h", 0.1737, 0.6737, 0.5], ["Al", "4g", 0.377, 0.877, 0]], "relaxed_in": "r²SCAN", "starting_structure": "a guess, made by putting other elements into a structure that a learned potential had relaxed, and scaling its cell"}, "values": {"mean_charges_e": {"Mg": null, "Ti": 0.76, "Al": -1.43}, "mean_basin_volumes_Å3": {"Mg": 7.3, "Ti": 14.8, "Al": 25.1}, "electrons_outside_the_atoms_per_formula_unit": null}, "ground_state": {"method": "r²SCAN", "program": "our DFT code", "energy_above_hull_meV_per_atom": 158, "magnetic_order": "antiferromagnetic", "kind_of_order_is_decided_in_this_method": false}, "notes_on_the_results": {"notes": ["The density has maxima away from the nuclei, whose 0.11 electrons per formula unit belong to no atom.", "Some are so faint that a small change of the density could remove them. Mg has +1.44 e with them and about +1.33 without, so its charge is not settled.", "The remaining notes are on the crystal's structure and ground state.", "The crystal's relaxation moved far from the starting structure.", "The magnetic order is undecided, since the lowest states are too close to rank with confidence. DFT often gives a metal weak moments that the real one lacks, so this one's may not be real."]}, "run_times": {"this_property": ["Our DFT code, r²SCAN single point with Bader charges (20 atoms, 250 k-points, spin-polarised): 18 s on 16 vCPUs (AMD EPYC)."]}}